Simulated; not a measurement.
{"series": "Ti clusters on bare θ-TaN(0001), ending in Ta", "what_changes": "the number of atoms", "about": "These values are gathered from the members' own records, and the series may have further members that aren't given here. A pair of members is compared in the methods that have both. The methods disagree on it if two put it in opposite orders, each by more than any stated margin, and it's otherwise too close to tell if one is within that margin. Signs are counted likewise. A percentage is null where the mean size is within the margin. Agreement between methods doesn't show that they're right.", "quantities": [{"quantity": "binding of the last atom, against a lone adatom, in eV", "methods_and_checks": ["Slab DFT in our DFT code, on the lowest flat and heaped clusters that a search with learned potentials and DFT found. Each semilocal method relaxed those, and any hybrid's or VASP's values are single points. A positive binding is a gain. One that breaks or much stretches a bond of the slab counts as reacted, and is used only where no other was found, or where most clusters react. A cluster is heaped if an atom sits on top of others, or stands over 1.2 Å above one and clearly further from the slab, so an upright one counts. Any other is called flat, and can be tilted, puckered or even three-dimensional. Either may be a saddle. This method missed our own marks against measurements. In r²SCAN+rVV10, dimers' binding on metals had a median error of 47% (0.09 eV; always guessing the measured median gives 34%), too strong in 6 of 14, with the right sign in 10 of 11 changes over 0.1 eV. Lone atoms' binding, nearly all on metals, had a median error of 26% (0.53 eV; always guessing the measured median gives 15%), too strong in 21 of 26, with the right sign in 48 of 62 changes over 0.1 eV. Whether the flat cluster of six is the lower gave the observed wetting in 50 of 59 pairs, and wrongly said 'wets' in 9 and 'does not wet' in 0, while guessing that metals alone are wetted gets 50. No nitride, silica or passivated face was among these. The search can miss a form's lowest cluster, and the slab, its mesh or a sheet's cell can be too small. A search of twice the effort from another seed, on 25 random pairs whose surface mostly stays intact, ended over 0.1 eV lower for 8 of 129 structures and as much higher for 1 (by at most 1.2 eV, or 11% of that one's binding against free atoms). It found 6 forms that the first hadn't, and missed 3. With a denser mesh (and a metal one layer thicker) or a wider sheet, the binding per atom of 12 clusters of four against free atoms moved by at most 0.09 eV (2%). Heaped less flat moved by at most 0.11 eV (10% of its mean size), but for one case whose new search missed the lowest heap, by 2.0 eV."], "members": [{"member": "2 atoms", "note": "Its own record lists doubts.", "PBEsol": 0.16, "RPBE": -0.15}, {"member": "3 atoms", "note": "Its own record lists doubts.", "PBEsol": 0.49, "RPBE": 0.4}, {"member": "4 atoms", "note": "Its own record lists doubts.", "PBEsol": 0.06, "RPBE": -0.18}, {"member": "5 atoms", "note": "Its own record lists doubts.", "PBEsol": 0.37, "RPBE": 0.13}, {"member": "6 atoms", "note": "Its own record lists doubts.", "PBEsol": -0.03, "RPBE": -0.25}]}, {"quantity": "energy per atom over the bulk metal, in eV", "methods_and_checks": ["Slab DFT in our DFT code, on the lowest flat and heaped clusters that a search with learned potentials and DFT found. Each semilocal method relaxed those, and any hybrid's or VASP's values are single points. A positive binding is a gain. One that breaks or much stretches a bond of the slab counts as reacted, and is used only where no other was found, or where most clusters react. A cluster is heaped if an atom sits on top of others, or stands over 1.2 Å above one and clearly further from the slab, so an upright one counts. Any other is called flat, and can be tilted, puckered or even three-dimensional. Either may be a saddle. This method missed our own marks against measurements. In r²SCAN+rVV10, dimers' binding on metals had a median error of 47% (0.09 eV; always guessing the measured median gives 34%), too strong in 6 of 14, with the right sign in 10 of 11 changes over 0.1 eV. Lone atoms' binding, nearly all on metals, had a median error of 26% (0.53 eV; always guessing the measured median gives 15%), too strong in 21 of 26, with the right sign in 48 of 62 changes over 0.1 eV. Whether the flat cluster of six is the lower gave the observed wetting in 50 of 59 pairs, and wrongly said 'wets' in 9 and 'does not wet' in 0, while guessing that metals alone are wetted gets 50. No nitride, silica or passivated face was among these. The search can miss a form's lowest cluster, and the slab, its mesh or a sheet's cell can be too small. A search of twice the effort from another seed, on 25 random pairs whose surface mostly stays intact, ended over 0.1 eV lower for 8 of 129 structures and as much higher for 1 (by at most 1.2 eV, or 11% of that one's binding against free atoms). It found 6 forms that the first hadn't, and missed 3. With a denser mesh (and a metal one layer thicker) or a wider sheet, the binding per atom of 12 clusters of four against free atoms moved by at most 0.09 eV (2%). Heaped less flat moved by at most 0.11 eV (10% of its mean size), but for one case whose new search missed the lowest heap, by 2.0 eV."], "members": [{"member": "2 atoms", "note": "Its own record lists doubts.", "PBEsol": 0.07, "r²SCAN+rVV10": -0.08, "RPBE": 0.03}, {"member": "3 atoms", "note": "Its own record lists doubts.", "PBEsol": -0.07, "r²SCAN+rVV10": -0.27, "RPBE": -0.13}, {"member": "4 atoms", "note": "Its own record lists doubts.", "PBEsol": -0.03, "r²SCAN+rVV10": -0.22, "RPBE": -0.07}, {"member": "5 atoms", "note": "Its own record lists doubts.", "PBEsol": -0.06, "r²SCAN+rVV10": -0.22, "RPBE": -0.09}, {"member": "6 atoms", "note": "Its own record lists doubts.", "PBEsol": -0.02, "r²SCAN+rVV10": -0.2, "RPBE": -0.04}], "agreement": {"margin": 0.04, "all methods": {"on_each_member's_sign": {"agree": 2, "disagree": 1, "too_close_to_tell": 2}, "on_each_pair's_order": {"agree": 5, "disagree": 0, "too_close_to_tell": 5}}, "r²SCAN+rVV10 against PBEsol": {"on_each_member's_sign": {"agree": 2, "disagree": 1, "too_close_to_tell": 2}, "on_each_pair's_order": {"agree": 5, "disagree": 0, "too_close_to_tell": 5}, "mean_difference": -0.176, "mean_absolute_difference_as_percent_of_the_mean_size": 352.0, "mean_absolute_difference_in_changes_between_members_as_percent_of_their_mean_size": 40.6}, "RPBE against PBEsol": {"on_each_member's_sign": {"agree": 2, "disagree": 0, "too_close_to_tell": 3}, "on_each_pair's_order": {"agree": 5, "disagree": 0, "too_close_to_tell": 5}, "mean_difference": -0.038, "mean_absolute_difference_as_percent_of_the_mean_size": 76.0, "mean_absolute_difference_in_changes_between_members_as_percent_of_their_mean_size": 28.1}}}, {"quantity": "heaped less flat, for the whole cluster (positive if flat is lower), in eV", "methods_and_checks": ["Slab DFT in our DFT code, on the lowest flat and heaped clusters that a search with learned potentials and DFT found. Each semilocal method relaxed those, and any hybrid's or VASP's values are single points. A positive binding is a gain. One that breaks or much stretches a bond of the slab counts as reacted, and is used only where no other was found, or where most clusters react. A cluster is heaped if an atom sits on top of others, or stands over 1.2 Å above one and clearly further from the slab, so an upright one counts. Any other is called flat, and can be tilted, puckered or even three-dimensional. Either may be a saddle. This method missed our own marks against measurements. In r²SCAN+rVV10, dimers' binding on metals had a median error of 47% (0.09 eV; always guessing the measured median gives 34%), too strong in 6 of 14, with the right sign in 10 of 11 changes over 0.1 eV. Lone atoms' binding, nearly all on metals, had a median error of 26% (0.53 eV; always guessing the measured median gives 15%), too strong in 21 of 26, with the right sign in 48 of 62 changes over 0.1 eV. Whether the flat cluster of six is the lower gave the observed wetting in 50 of 59 pairs, and wrongly said 'wets' in 9 and 'does not wet' in 0, while guessing that metals alone are wetted gets 50. No nitride, silica or passivated face was among these. The search can miss a form's lowest cluster, and the slab, its mesh or a sheet's cell can be too small. A search of twice the effort from another seed, on 25 random pairs whose surface mostly stays intact, ended over 0.1 eV lower for 8 of 129 structures and as much higher for 1 (by at most 1.2 eV, or 11% of that one's binding against free atoms). It found 6 forms that the first hadn't, and missed 3. With a denser mesh (and a metal one layer thicker) or a wider sheet, the binding per atom of 12 clusters of four against free atoms moved by at most 0.09 eV (2%). Heaped less flat moved by at most 0.11 eV (10% of its mean size), but for one case whose new search missed the lowest heap, by 2.0 eV."], "members": [{"member": "4 atoms", "note": "Its own record lists doubts.", "PBEsol": 2.25, "r²SCAN+rVV10": 2.77, "RPBE": 2.21}, {"member": "5 atoms", "note": "Its own record lists doubts.", "PBEsol": 1.8}, {"member": "6 atoms", "note": "Its own record lists doubts.", "PBEsol": 1.33, "r²SCAN+rVV10": 1.53, "RPBE": 1.1}], "agreement": {"margin": 0.05, "all methods": {"on_each_member's_sign": {"agree": 2, "disagree": 0}, "on_each_pair's_order": {"agree": 1, "disagree": 0}}, "r²SCAN+rVV10 against PBEsol": {"on_each_member's_sign": {"agree": 2, "disagree": 0}, "on_each_pair's_order": {"agree": 1, "disagree": 0}, "mean_difference": 0.36, "mean_absolute_difference_as_percent_of_the_mean_size": 20.1, "mean_absolute_difference_in_changes_between_members_as_percent_of_their_mean_size": 34.8}, "RPBE against PBEsol": {"on_each_member's_sign": {"agree": 2, "disagree": 0}, "on_each_pair's_order": {"agree": 1, "disagree": 0}, "mean_difference": -0.135, "mean_absolute_difference_as_percent_of_the_mean_size": 7.5, "mean_absolute_difference_in_changes_between_members_as_percent_of_their_mean_size": 20.7}}}]}